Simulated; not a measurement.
{"material": "F-43m LiAlGe(110) on Pca2₁ HfO₂(110)", "family": "junctions of semiconductors and insulators", "design": {"substrate": "HfO2 Pca2_1", "film": "LiAlGe", "fit": 1}, "method": "One abrupt interface between two stoichiometric slabs in vacuum, at 0 K, with the film strained to the substrate. Indices are on the axes of each space group's standard setting. Each crystal was relaxed beforehand in r²SCAN+rVV10 in VASP. The learned potential PET-MAD ranked its faces and endings, and with D3 chose the arrangement, and but for magnetic metals and some other magnets set the film's thinning and inner displacements and each slab's far face, which DFT holds as they are. r²SCAN+rVV10 in our DFT code (PAW, 480 eV, dipole correction) relaxed up to 6 Å on each side of the interface, and the same atoms of each slab alone, for up to three pairs of endings. The values are those of the pair with the highest work of separation less the cost of its two cuts, which is the potential's less what the bare slabs gain in DFT. Band edges are those of the unstrained bulk crystals in HSE06, plus any spin–orbit shift from r²SCAN in VASP, lined up by the atoms' potentials in each slab's middle, and followed to the interface along any field there.", "check_against_measurements": {"summary": "The valence offsets were compared with published measurements on 103 pairs, whatever face was measured, and the conduction offsets on 40, many of them derived from measured gaps. They were 0.91 and 0.93 eV off (root mean square). Half of the valence offsets were within 0.38 eV, but 19 missed by over 1 eV, and the worst by 3.9 eV. Sorted afterwards, those with a face that is said to be made neutral by a partly filled plane, or with a warning of a field, did no better than predicting no change, and those with a gap of over 6 eV were about 1.2 eV off. The work and the dipole are unchecked. About a fifth of the library was added after this comparison: most of its magnets, ordered alloys and semimetals, every crystal of over 24 atoms, and those with Pr, Nd or a noble gas.", "properties": {"valence offset": {"bar": "missed, with a mean error in a change of 0.92 eV, against a bar of 0.35 and 1.76 for predicting no change", "least_change_taken_as_resolved": "0.95 eV"}, "conduction offset": {"bar": "missed, with a mean error in a change of 0.70 eV, against a bar of 0.35 and 1.42 for predicting no change", "least_change_taken_as_resolved": "0.95 eV"}}}, "known_limit": "Our DFT code often warns that a k-mesh, which is shifted off Γ, lacks the crystal's symmetry. For 107 bulk crystals with that warning, the HSE06 gaps were within 0.1 eV of VASP's. Its effect on the slabs is untested.", "warnings": ["Nothing tests how far the two crystals would react in time, or whether this interface could be grown. Other faces, endings or oxygen contents can give very different values."], "caution": "Some of these results are doubtful; see the notes after them.", "substrate": {"formula": "HfO2", "space_group": "Pca2_1", "lattice_lengths_A": [5.223, 5.015, 5.037], "face": "(110)", "cells_in_the_ending": 1, "outer_planes_before_relaxing": "HfO₃, Hf at 0.4 Å, O at 0.9 Å, O at 1.3 Å", "on_the_relaxed_bare_face": "each element's outermost atom lies at a depth of 0.0 Å for O and 0.4 Å for Hf", "hse06_gap_eV": 6.04, "r2scan_rvv10_gap_without_spin_orbit_coupling_eV": 4.95, "spin_orbit_coupling_included": true, "bare_ionisation_energy_eV": 7.11, "bare_electron_affinity_eV": 1.07}, "film": {"formula": "LiAlGe", "space_group": "F-43m", "lattice_lengths_A": [5.951, 5.951, 5.951], "face": "(110)", "cells_in_the_ending": 1, "outer_planes_before_relaxing": "LiAlGe, LiAlGe at 2.1 Å", "on_the_relaxed_bare_face": "each element's outermost atom lies at a depth of 0.0 Å for Li, 0.2 Å for Ge and 0.8 Å for Al", "note": "The lattice lengths are the unstrained crystal's, and the bare levels the strained film's.", "hse06_gap_eV": 0.32, "r2scan_rvv10_gap_without_spin_orbit_coupling_eV": 0.25, "spin_orbit_coupling_included": true, "bare_ionisation_energy_eV": 3.83, "bare_electron_affinity_eV": 3.51}, "fit": "3 cells of LiAlGe(110) on 2 of HfO₂(110), with [1-1-2] along [1-10], in 72.9 Å² and 219 atoms; the film is strained by −0.7% and −2.3% in the plane and +0.7% along its normal", "values": {"valence_offset_eV": 4.38, "conduction_offset_eV": -1.34, "work_of_separation_J_per_m2": 1.39, "shortest_distance_across_A": 1.79, "interface_dipole_eV": 1.1, "alignment": "straddling (type I), with the lower conduction edge in LiAlGe and the higher valence edge in LiAlGe"}, "standard_errors": {}, "definitions": {"valence_offset_eV": "The film's valence edge less the substrate's.", "conduction_offset_eV": "The film's conduction edge less the substrate's.", "work_of_separation_J_per_m2": "The energy to part the interface into two relaxed slabs, with the film still strained.", "shortest_distance_across_A": "The shortest distance between an atom of the substrate and one of the film.", "interface_dipole_eV": "How far joining raises the film's levels against the substrate's, from where a common vacuum level puts them."}, "search": ["the learned potential PET-MAD, with D3's dispersion, relaxed 64 placings of 2 pairs of endings, and has a work of separation of 1.58 J/m² for this one", "HfO₂ ends, before relaxing and in one cell of its face, in HfO₃, Hf at 0.4 Å, O at 0.9 Å, O at 1.3 Å", "LiAlGe ends, before relaxing and in one cell of its face, in LiAlGe, LiAlGe at 2.1 Å"], "other_endings": ["in the same DFT with HfO₂ ending in O, Hf₂O at 0.6 Å, O₂ at 0.9 Å, HfO₃ at 2.4 Å, which ranks 0.14 J/m² behind: valence offset +4.56 eV, conduction offset −1.15 eV, dipole +1.22 eV and work of separation 1.38 J/m², with a bare ionisation energy of 7.17 eV for HfO₂ and Al–O nearest across (its joined cell's furthest atom, of Li, moved 2.16 Å; less sure, for a rearranged joined cell and the start of a reaction or of mixing)"], "bonding": "shortest distance across 1.79 Å (Al–O, the film's atom first); contacts within 1.17 times their covalent radii and 0.7 Å of both atoms' shortest: Al–O 2.7 per nm² at 1.79–1.92 Å, Li–O 4.1 per nm² at 1.86–1.91 Å, Ge–Hf 2.7 per nm² at 2.80–2.98 Å, Al–Hf 1.4 per nm² at 3.13 Å", "structure": {"cell_A": [[0.0, 7.24, 0.0], [-10.074, 0.0, 0.0], [0.0, 0.0, 53.76]], "symbols": "O O O Hf Hf O O Hf Hf O O O O O O Hf Hf O O Hf Hf O O O O O O Hf Hf O O Hf Hf O O O O O O Hf Hf O O Hf Hf O O O O O O Hf Hf O O Hf Hf O O O O O O Hf Hf O O Hf Hf O O O O O O Hf Hf O O Hf Hf O O O O O O Hf Hf O O Hf Hf O O O O O O Hf Hf O O Hf Hf O O O O O O Hf Hf O O Hf Hf O O O Li Al Ge Li Al Ge Li Al Ge Li Al Ge Li Al Ge Li Al Ge Li Al Ge Li Al Ge Li Al Ge Li Al Ge Li Al Ge Li Al Ge Li Al Ge Li Al Ge Li Al Ge Li Al Ge Li Al Ge Li Al Ge Li Al Ge Li Al Ge Li Al Ge Li Al Ge Li Al Ge Li Al Ge Li Al Ge Li Al Ge Li Al Ge Li Al Ge Li Al Ge Li Al Ge Li Al Ge Li Al Ge Li Al Ge", "substrate_atoms": 120, "positions_from_the_learned_potential_A": [[-3.82, 3.31, 6.63], [-1.64, 0.47, 6.66], [-1.22, 3.24, 6.81], [-5.0, 4.9, 7.07], [-5.1, 1.58, 7.11], [-4.19, 6.81, 7.15], [-1.77, 5.32, 7.97], [-2.51, 3.36, 8.38], [-2.5, 7.16, 8.41], [-3.76, 1.67, 8.73], [-4.29, 4.51, 8.83], [-1.22, 1.63, 8.84], [-3.78, 6.79, 10.21], [-1.81, 3.94, 10.26], [-1.26, 6.7, 10.35], [-5.02, 1.24, 10.52], [-5.06, 5.04, 10.67], [-4.33, 3.07, 11.12], [-1.82, 1.58, 11.56], [-2.52, 6.87, 12.07], [-2.52, 3.38, 12.19], [-3.78, 5.2, 12.34], [-4.34, 0.69, 12.42], [-1.26, 5.09, 12.45], [-3.78, 3.04, 13.86], [-1.82, 0.19, 13.89], [-1.26, 2.92, 13.97], [-5.03, 4.74, 14.11], [-5.03, 1.25, 14.24], [-4.34, 6.54, 14.75], [-1.82, 5.05, 15.18], [-2.52, 3.11, 15.68], [-2.52, 6.85, 15.81], [-3.78, 1.43, 15.96], [-4.34, 4.16, 16.03], [-1.26, 1.32, 16.07], [-3.78, 6.51, 17.47], [-1.82, 3.67, 17.51], [-1.26, 6.39, 17.58], [-5.03, 0.98, 17.73], [-5.03, 4.72, 17.86], [-4.33, 2.77, 18.35], [-1.77, 1.25, 18.86], [-2.54, 6.54, 19.26], [-2.53, 3.04, 19.38], [-3.79, 4.89, 19.58], [-4.28, 0.41, 19.68], [-1.29, 4.75, 19.65], [-3.72, 2.71, 21.05], [-1.67, 6.89, 21.12], [-1.21, 2.62, 21.22], [-5.0, 4.39, 21.42], [-4.98, 0.97, 21.48], [-4.28, 6.2, 21.95], [-1.65, 4.69, 22.67], [-2.52, 2.72, 22.93], [-2.56, 6.55, 22.96], [-3.69, 1.05, 23.05], [-4.26, 3.7, 23.24], [-1.24, 0.85, 23.31], [-8.86, 3.31, 6.63], [-6.67, 0.47, 6.66], [-6.25, 3.24, 6.81], [-10.04, 4.9, 7.07], [-0.06, 1.58, 7.11], [-9.23, 6.81, 7.15], [-6.81, 5.32, 7.97], [-7.55, 3.36, 8.38], [-7.53, 7.16, 8.41], [-8.8, 1.67, 8.73], [-9.32, 4.51, 8.83], [-6.26, 1.63, 8.84], [-8.82, 6.79, 10.21], [-6.85, 3.94, 10.26], [-6.3, 6.7, 10.35], [-10.05, 1.24, 10.52], [-0.02, 5.04, 10.67], [-9.37, 3.07, 11.12], [-6.86, 1.58, 11.56], [-7.55, 6.87, 12.07], [-7.55, 3.38, 12.19], [-8.81, 5.2, 12.34], [-9.38, 0.69, 12.42], [-6.29, 5.09, 12.45], [-8.81, 3.04, 13.86], [-6.86, 0.19, 13.89], [-6.29, 2.92, 13.97], [-10.07, 4.74, 14.11], [-10.07, 1.25, 14.24], [-9.38, 6.54, 14.75], [-6.86, 5.05, 15.18], [-7.55, 3.11, 15.68], [-7.55, 6.85, 15.81], [-8.81, 1.43, 15.96], [-9.38, 4.16, 16.03], [-6.29, 1.32, 16.07], [-8.81, 6.51, 17.47], [-6.86, 3.67, 17.51], [-6.29, 6.39, 17.58], [-10.07, 0.98, 17.73], [-10.07, 4.72, 17.86], [-9.38, 2.78, 18.43], [-6.82, 1.3, 18.85], [-7.53, 6.6, 19.31], [-7.57, 3.12, 19.45], [-8.85, 4.99, 19.55], [-9.28, 0.46, 19.74], [-6.31, 4.81, 19.74], [-8.77, 3.13, 21.31], [-6.75, 7.13, 21.21], [-6.26, 2.61, 21.19], [-0.12, 4.57, 21.27], [-0.04, 0.94, 21.52], [-9.29, 6.12, 22.17], [-6.74, 4.8, 22.61], [-7.46, 2.85, 22.94], [-7.55, 6.66, 23.01], [-8.64, 1.19, 22.82], [-8.39, 3.73, 24.48], [-6.24, 1.25, 23.64], [-7.71, 5.44, 47.13], [-6.12, 0.45, 46.34], [-8.47, 0.71, 46.91], [-7.57, 1.98, 44.64], [-5.85, 4.43, 44.74], [-5.03, 2.0, 44.69], [-7.6, 5.57, 42.56], [-5.89, 0.75, 42.56], [-8.42, 0.75, 42.54], [-7.59, 1.96, 40.45], [-9.24, 6.79, 40.45], [-5.06, 1.96, 40.45], [-4.23, 3.17, 38.33], [-5.89, 0.76, 38.33], [-8.41, 0.76, 38.33], [-7.59, 1.96, 36.21], [-9.24, 6.79, 36.21], [-5.06, 1.96, 36.21], [-7.59, 5.58, 34.09], [-5.89, 0.76, 34.09], [-8.41, 0.76, 34.09], [-7.59, 1.96, 31.98], [-5.89, 4.38, 31.97], [-5.06, 1.96, 31.97], [-7.57, 5.53, 29.86], [-5.89, 0.8, 29.79], [-8.42, 0.71, 29.91], [-7.6, 1.79, 27.7], [-9.23, 6.65, 27.81], [-5.06, 2.07, 27.58], [-7.65, 5.09, 25.56], [-6.12, 0.79, 25.44], [-8.54, 0.42, 25.73], [-1.0, 0.62, 47.13], [-9.48, 2.86, 46.34], [-1.75, 3.13, 46.91], [-0.86, 4.39, 44.64], [-9.2, 6.84, 44.74], [-8.39, 4.41, 44.69], [-0.88, 0.75, 42.56], [-9.25, 3.16, 42.56], [-1.7, 3.16, 42.54], [-0.87, 4.37, 40.45], [-2.53, 1.97, 40.45], [-8.41, 4.38, 40.45], [-7.59, 5.58, 38.33], [-9.24, 3.17, 38.33], [-1.7, 3.17, 38.33], [-0.87, 4.37, 36.21], [-2.53, 1.97, 36.21], [-8.41, 4.38, 36.21], [-0.87, 0.75, 34.09], [-9.24, 3.17, 34.09], [-1.7, 3.17, 34.09], [-0.87, 4.37, 31.98], [-9.24, 6.79, 31.97], [-8.41, 4.38, 31.97], [-0.88, 0.76, 29.85], [-9.24, 3.12, 29.88], [-1.72, 3.17, 29.87], [-0.85, 4.34, 27.72], [-2.53, 1.99, 27.67], [-8.39, 4.25, 27.83], [-0.93, 0.72, 25.16], [-9.32, 2.9, 25.75], [-1.75, 3.18, 25.63], [-4.35, 3.03, 47.13], [-2.76, 5.28, 46.34], [-5.11, 5.54, 46.91], [-4.22, 6.81, 44.64], [-2.49, 2.02, 44.74], [-1.67, 6.82, 44.69], [-4.24, 3.16, 42.56], [-2.53, 5.58, 42.56], [-5.06, 5.58, 42.54], [-4.23, 6.79, 40.45], [-5.89, 4.38, 40.45], [-1.7, 6.79, 40.45], [-0.87, 0.75, 38.33], [-2.53, 5.59, 38.33], [-5.06, 5.58, 38.33], [-4.23, 6.79, 36.21], [-5.89, 4.38, 36.21], [-1.7, 6.79, 36.21], [-4.23, 3.17, 34.09], [-2.53, 5.59, 34.09], [-5.06, 5.58, 34.09], [-4.23, 6.79, 31.98], [-2.53, 1.97, 31.97], [-1.7, 6.79, 31.97], [-4.26, 3.18, 29.79], [-2.54, 5.59, 29.85], [-5.05, 5.62, 29.87], [-4.27, 6.92, 27.74], [-5.83, 4.48, 27.68], [-1.68, 6.83, 27.79], [-4.48, 3.43, 25.03], [-2.69, 5.43, 26.0], [-5.07, 5.82, 25.58]], "relaxed_positions_A": [[-3.82, 3.31, 6.63], [-1.64, 0.47, 6.66], [-1.22, 3.24, 6.81], [-5.0, 4.9, 7.07], [-5.1, 1.58, 7.11], [-4.19, 6.81, 7.15], [-1.77, 5.32, 7.97], [-2.51, 3.36, 8.38], [-2.5, 7.16, 8.41], [-3.76, 1.67, 8.73], [-4.29, 4.51, 8.83], [-1.22, 1.63, 8.84], [-3.78, 6.79, 10.21], [-1.81, 3.94, 10.26], [-1.26, 6.7, 10.35], [-5.02, 1.24, 10.52], [-5.06, 5.04, 10.67], [-4.33, 3.07, 11.12], [-1.82, 1.58, 11.56], [-2.52, 6.87, 12.07], [-2.52, 3.38, 12.19], [-3.78, 5.2, 12.34], [-4.34, 0.69, 12.42], [-1.26, 5.09, 12.45], [-3.78, 3.04, 13.86], [-1.82, 0.19, 13.89], [-1.26, 2.92, 13.97], [-5.03, 4.74, 14.11], [-5.03, 1.25, 14.24], [-4.34, 6.54, 14.75], [-1.82, 5.05, 15.18], [-2.52, 3.11, 15.68], [-2.52, 6.85, 15.81], [-3.78, 1.43, 15.96], [-4.34, 4.16, 16.03], [-1.26, 1.32, 16.07], [-3.78, 6.51, 17.47], [-1.82, 3.67, 17.51], [-1.26, 6.39, 17.58], [-5.03, 0.98, 17.73], [-5.03, 4.72, 17.86], [-4.33, 2.76, 18.33], [-1.8, 1.25, 18.83], [-2.54, 6.55, 19.28], [-2.53, 3.04, 19.4], [-3.78, 4.88, 19.55], [-4.3, 0.4, 19.67], [-1.28, 4.75, 19.64], [-3.74, 2.7, 21.03], [-1.67, 6.87, 21.1], [-1.21, 2.61, 21.2], [-5.01, 4.39, 21.44], [-4.99, 0.96, 21.5], [-4.26, 6.2, 21.93], [-1.67, 4.68, 22.64], [-2.51, 2.72, 22.94], [-2.56, 6.55, 22.97], [-3.67, 1.04, 23.03], [-4.28, 3.68, 23.22], [-1.23, 0.85, 23.29], [-8.86, 3.31, 6.63], [-6.67, 0.47, 6.66], [-6.25, 3.24, 6.81], [-10.04, 4.9, 7.07], [-0.06, 1.58, 7.11], [-9.23, 6.81, 7.15], [-6.81, 5.32, 7.97], [-7.55, 3.36, 8.38], [-7.53, 7.16, 8.41], [-8.8, 1.67, 8.73], [-9.32, 4.51, 8.83], [-6.26, 1.63, 8.84], [-8.82, 6.79, 10.21], [-6.85, 3.94, 10.26], [-6.3, 6.7, 10.35], [-10.05, 1.24, 10.52], [-0.02, 5.04, 10.67], [-9.37, 3.07, 11.12], [-6.86, 1.58, 11.56], [-7.55, 6.87, 12.07], [-7.55, 3.38, 12.19], [-8.81, 5.2, 12.34], [-9.38, 0.69, 12.42], [-6.29, 5.09, 12.45], [-8.81, 3.04, 13.86], [-6.86, 0.19, 13.89], [-6.29, 2.92, 13.97], [-10.07, 4.74, 14.11], [-10.07, 1.25, 14.24], [-9.38, 6.54, 14.75], [-6.86, 5.05, 15.18], [-7.55, 3.11, 15.68], [-7.55, 6.85, 15.81], [-8.81, 1.43, 15.96], [-9.38, 4.16, 16.03], [-6.29, 1.32, 16.07], [-8.81, 6.51, 17.47], [-6.86, 3.67, 17.51], [-6.29, 6.39, 17.58], [-10.07, 0.98, 17.73], [-10.07, 4.72, 17.86], [-9.39, 2.78, 18.41], [-6.84, 1.3, 18.82], [-7.52, 6.61, 19.33], [-7.57, 3.12, 19.48], [-8.84, 4.98, 19.53], [-9.3, 0.45, 19.72], [-6.31, 4.79, 19.71], [-8.78, 3.13, 21.29], [-6.76, 7.12, 21.2], [-6.28, 2.59, 21.17], [-0.12, 4.57, 21.28], [-0.04, 0.93, 21.53], [-9.29, 6.12, 22.15], [-6.75, 4.78, 22.53], [-7.47, 2.83, 22.95], [-7.55, 6.64, 23.05], [-8.61, 1.17, 22.77], [-8.47, 3.74, 24.39], [-6.22, 1.21, 23.58], [-7.73, 5.44, 47.09], [-6.13, 0.44, 46.3], [-8.48, 0.71, 46.87], [-7.59, 1.97, 44.6], [-5.86, 4.42, 44.7], [-5.04, 1.99, 44.65], [-7.61, 5.57, 42.52], [-5.9, 0.74, 42.52], [-8.43, 0.74, 42.5], [-7.6, 1.95, 40.41], [-9.26, 6.79, 40.41], [-5.07, 1.96, 40.41], [-4.25, 3.16, 38.29], [-5.9, 0.75, 38.29], [-8.43, 0.75, 38.29], [-7.6, 1.95, 36.17], [-9.26, 6.79, 36.17], [-5.07, 1.96, 36.17], [-7.6, 5.57, 34.05], [-5.9, 0.75, 34.05], [-8.43, 0.75, 34.05], [-7.6, 1.95, 31.93], [-5.9, 4.37, 31.93], [-5.07, 1.96, 31.93], [-7.6, 5.52, 29.83], [-5.92, 0.79, 29.77], [-8.44, 0.7, 29.86], [-7.61, 1.79, 27.69], [-9.25, 6.66, 27.77], [-5.07, 2.09, 27.51], [-7.75, 5.09, 25.54], [-6.07, 0.8, 25.44], [-8.52, 0.45, 25.67], [-1.01, 0.61, 47.09], [-9.49, 2.85, 46.3], [-1.77, 3.12, 46.87], [-0.87, 4.39, 44.6], [-9.22, 6.84, 44.7], [-8.4, 4.4, 44.65], [-0.89, 0.74, 42.52], [-9.26, 3.16, 42.52], [-1.72, 3.16, 42.5], [-0.89, 4.37, 40.41], [-2.54, 1.96, 40.41], [-8.43, 4.37, 40.41], [-7.6, 5.57, 38.29], [-9.26, 3.17, 38.29], [-1.71, 3.16, 38.29], [-0.89, 4.37, 36.17], [-2.54, 1.96, 36.17], [-8.43, 4.37, 36.17], [-0.89, 0.75, 34.05], [-9.26, 3.17, 34.05], [-1.71, 3.16, 34.05], [-0.89, 4.37, 31.93], [-9.26, 6.79, 31.93], [-8.43, 4.37, 31.93], [-0.89, 0.76, 29.81], [-9.25, 3.11, 29.86], [-1.73, 3.17, 29.82], [-0.89, 4.37, 27.7], [-2.56, 1.99, 27.67], [-8.43, 4.24, 27.78], [-0.94, 0.75, 25.17], [-9.34, 2.91, 25.71], [-1.79, 3.2, 25.6], [-4.37, 3.02, 47.09], [-2.78, 5.27, 46.3], [-5.12, 5.53, 46.87], [-4.23, 6.8, 44.6], [-2.5, 2.01, 44.7], [-1.68, 6.82, 44.65], [-4.25, 3.15, 42.52], [-2.55, 5.57, 42.52], [-5.08, 5.57, 42.5], [-4.25, 6.78, 40.41], [-5.9, 4.37, 40.41], [-1.71, 6.78, 40.41], [-0.89, 0.75, 38.29], [-2.54, 5.58, 38.29], [-5.07, 5.58, 38.29], [-4.25, 6.78, 36.17], [-5.9, 4.37, 36.17], [-1.71, 6.78, 36.17], [-4.25, 3.16, 34.05], [-2.54, 5.58, 34.05], [-5.07, 5.58, 34.05], [-4.25, 6.78, 31.93], [-2.54, 1.96, 31.93], [-1.71, 6.78, 31.93], [-4.28, 3.17, 29.75], [-2.57, 5.58, 29.82], [-5.07, 5.62, 29.8], [-4.32, 6.92, 27.68], [-5.87, 4.45, 27.66], [-1.71, 6.85, 27.71], [-4.47, 3.39, 25.04], [-2.71, 5.48, 25.91], [-5.16, 5.78, 25.46]], "largest_force_eV_per_A": 0.047}, "notes_on_the_results": {"warnings": ["The joined cell has next to no gap in r²SCAN, so the offsets depend on how the states there are filled.", "The joined cell has rearranged, moving an atom of O in HfO₂ by 1.5 Å, and another search could end elsewhere.", "The crystals have begun to react or mix, and the values include that. These atoms have lost at least half of their shortest bonds to their own crystal, and are bonded to the other: 1 O of HfO₂ (from Hf to Al)."]}, "run_times": ["structure search with the learned potential PET-MAD and D3 (219 atoms): 669 s on 16 vCPUs (AMD EPYC).", "r²SCAN+rVV10 potentials and edges of a bulk crystal in our DFT code, 2 runs (3 to 12 atoms): 5 to 10 s each on 16 vCPUs (AMD EPYC, Intel Xeon).", "HSE06 band edges of a bulk crystal in our DFT code, 2 runs (3 to 12 atoms): 5 to 11 s each on 16 vCPUs (AMD EPYC).", "r²SCAN+rVV10 relaxation of a slab in our DFT code, 5 runs (99 to 219 atoms): 54 to 1,154 s each on 16 vCPUs (AMD EPYC, Intel Xeon).", "r²SCAN+rVV10 single point of a slab in our DFT code, 5 runs (99 to 219 atoms): 47 to 373 s each on 16 vCPUs (AMD EPYC, Intel Xeon)."]}